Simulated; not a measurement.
{"property": "nucleation of a metal on a surface: a small cluster, flat against heaped", "metal": "Zn", "atoms": 4, "substrate": "Al(111)", "series": ["Zn clusters on Al(111), by the number of atoms", "Clusters of 4 atoms on Al(111), by the metal", "Clusters of 4 Zn atoms, by the substrate"], "slab": "The slab was cut from the bulk crystal, and its lowest 32 atoms are held. Its cell has 64 atoms.", "method": "Plane-wave PAW DFT, with a dipole correction, a 3×3 k-mesh and 0.15 eV of Gaussian smearing, from which the energies are extrapolated to none. r²SCAN+rVV10 (cutoff 450 eV) chose the structures. RPBE (420 eV) and PBEsol (420 eV) relaxed those again wherever they give a value, with no wider search. Each of these has its own lattice constant. In the DFT code each final energy had a search for lower electronic states with collinear spins, which doesn't try every magnetic order. There is no spin–orbit, zero-point or thermal term, and no vibrations were calculated. The free atom is in each method's lowest state, which needn't be the real atom's.", "search": "The learned potentials PET-MAD-S v1.6.0 and PET-OMat-S v1.0.0 (with D3) relaxed 200 random, grown and altered starts, and any that split or came within 4.3 Å of its periodic image was dropped. r²SCAN+rVV10 at 450 eV on a 2×2 k-mesh shifted off Γ began to relax 16 of their low structures, and went on with 9, of which 5 had the full settings. A potential also chose some of the relaxations' steps, but every structure here ends on DFT's own forces (at most 0.06 eV/Å, or 0.08 in the other relaxed methods).", "definitions": "A cluster is heaped if an atom sits on top of others, or stands over 1.2 Å above one and clearly further from the slab, so an upright one counts. Any other is called flat, and can be tilted, puckered or even three-dimensional. Either may be a saddle. One under which a bond of the slab has parted counts apart, as reacted. Reactions, alloying and defects weren't searched for. But for their difference, the energies are of the lower of flat and heaped, and a positive binding is a gain.", "known_errors": "This method missed our own marks against measurements. In r²SCAN+rVV10, dimers' binding on metals had a median error of 47% (0.09 eV; always guessing the measured median gives 34%), too strong in 6 of 14, with the right sign in 10 of 11 changes over 0.1 eV. Lone atoms' binding, nearly all on metals, had a median error of 26% (0.53 eV; always guessing the measured median gives 15%), too strong in 21 of 26, with the right sign in 48 of 62 changes over 0.1 eV. Whether the flat cluster of six is the lower gave the observed wetting in 50 of 59 pairs, and wrongly said 'wets' in 9 and 'does not wet' in 0, while guessing that metals alone are wetted gets 50. No nitride, silica or passivated face was among these. A search of twice the effort from another seed, on 25 random pairs of this sort, ended over 0.1 eV lower for 8 of 129 structures and as much higher for 1 (by at most 1.2 eV, or 11% of that one's binding against free atoms). It found 6 forms that the first hadn't, and missed 3. With a denser mesh (and a metal one layer thicker) or a wider sheet, the binding per atom of 12 clusters of four against free atoms moved by at most 0.09 eV (2%). Heaped less flat moved by at most 0.11 eV (10% of its mean size), but for one case whose new search missed the lowest heap, by 2.0 eV.", "energies_eV": {"binding per atom, against lone adatoms": {"r²SCAN+rVV10": 0.36, "RPBE": 0.19, "PBEsol": 0.33}, "binding of the last atom, against a lone adatom": {"r²SCAN+rVV10": 0.55, "RPBE": 0.29, "PBEsol": 0.52}, "energy per atom over the bulk metal": {"r²SCAN+rVV10": 0.37, "RPBE": 0.13, "PBEsol": 0.3}, "binding per atom, against free atoms": {"r²SCAN+rVV10": 1.31, "RPBE": 0.61, "PBEsol": 1.29}, "binding against two clusters, of 2 and 2 atoms": {"r²SCAN+rVV10": 0.74, "RPBE": 0.41, "PBEsol": 0.69}}, "agreement_on_the_sign": {"binding per atom, against lone adatoms": "all 3 methods agree"}, "forms_not_found": {"heaped": "Of the heaped structures that r²SCAN+rVV10 followed, 6 became flat and 1 came too near its periodic image."}, "structures_in_r²SCAN+rVV10": {"surface_cell_ang": [[11.28, 0.0], [5.64, 9.77]], "flat": {"shape": "planar", "raised_atoms": 0, "distances_between_neighbours_ang": [2.55, 2.56, 2.56, 2.57, 2.61], "each_atom's_nearest_in_the_slab_ang": ["Al 2.61, Al 2.61, Al 2.62", "Al 2.63, Al 2.67, Al 2.74", "Al 2.63, Al 2.63, Al 2.63", "Al 2.63, Al 2.67, Al 2.73"], "heights_over_the_clean_slab's_highest_atom_but_H_ang": [1.98, 2.03, 1.97, 2.03], "largest_move_of_a_slab_atom_but_H_ang": 0.25, "atoms'_Hirshfeld_moments_muB": [0.0, 0.0, 0.0, 0.0], "moment_of_the_cell_muB": 0.0, "work_function_eV": 4.22, "binding_within_the_cluster_lifted_off_and_frozen_eV": 0.37, "binding_of_that_frozen_cluster_to_the_slab_eV": 4.87, "distance_to_its_periodic_image_ang": 7.8, "atoms_from_its_middle_ang": ["Zn 1.91 -1.10 -0.02", "Zn 0.65 1.13 0.03", "Zn -1.91 1.10 -0.03", "Zn -0.65 -1.13 0.03"], "nearest_slab_atoms_ang": ["Al 2.18 0.50 -2.07", "Al 0.66 -2.14 -2.07", "Al 3.52 -2.03 -1.87", "Al 0.69 2.91 -1.91", "Al -2.17 -2.05 -1.91", "Al -3.58 0.41 -1.94", "Al -0.68 0.39 -2.25", "Al -2.14 2.89 -1.94"]}}, "lone_adatom": {"binding_against_the_free_atom_eV": {"r²SCAN+rVV10": 0.95, "RPBE": 0.42, "PBEsol": 0.96}, "in_r²SCAN+rVV10": {"each_atom's_nearest_in_the_slab_ang": ["Al 2.61, Al 2.61, Al 2.61"], "heights_over_the_clean_slab's_highest_atom_but_H_ang": [1.98], "largest_move_of_a_slab_atom_but_H_ang": 0.06, "atoms'_Hirshfeld_moments_muB": [0.0], "moment_of_the_cell_muB": 0.0, "work_function_eV": 4.18}}, "free_atom's_unpaired_electrons": {"r²SCAN+rVV10": 0.0, "RPBE": 0.0, "PBEsol": 0.0}, "bulk_metal_cohesive_energy_eV": {"r²SCAN+rVV10": 1.69, "RPBE": 0.74, "PBEsol": 1.58}, "clean_slab_in_r²SCAN+rVV10": {"work_function_eV": 4.14}, "other_runs": "Those of the lone adatom, the clean slab and the other references are in this pair's record of two atoms, and each smaller cluster's in its own.", "run_times": ["search for a cluster's structures on the learned potential PET-MAD-S v1.6.0 (68 atoms): 438 s on 8 vCPUs (Intel Xeon).", "search for a cluster's structures on the learned potential PET-OMat-S v1.0.0 (68 atoms): 195 s on 8 vCPUs (AMD EPYC).", "r²SCAN+rVV10 points of a first look at a cluster (first steps chosen on PET-MAD-S v1.6.0, corrected to them), in the DFT code, 8 runs (68 atoms): 16 to 20 s each on one H100.", "r²SCAN+rVV10 points of a first look at a cluster (first steps chosen on PET-OMat-S v1.0.0, corrected to them), in the DFT code, 8 runs (68 atoms): 14 to 16 s each on one H100.", "r²SCAN+rVV10 points that relax a cluster (first steps chosen on PET-OMat-S v1.0.0, corrected to them), in the DFT code, 2 runs (68 atoms): 22 to 24 s each on one H100.", "r²SCAN+rVV10 points that relax a cluster (first steps chosen on PET-MAD-S v1.6.0, corrected to them), in the DFT code, 2 runs (68 atoms): 26 to 39 s each on one H100.", "r²SCAN+rVV10 points that relax a cluster, with the search for lower states (first steps chosen on PET-OMat-S v1.0.0, corrected to them), in the DFT code, 4 runs (68 atoms): 21 to 38 s each on one H100.", "r²SCAN+rVV10 points that relax a cluster, with the search for lower states (first steps chosen on PET-MAD-S v1.6.0, corrected to them), in the DFT code (68 atoms): 37 s on one H100.", "RPBE points that relax a cluster, with the search for lower states (first steps chosen on PET-OMat-S v1.0.0, corrected to them), in the DFT code (68 atoms): 18 s on one H100.", "PBEsol points that relax a cluster, with the search for lower states (first steps chosen on PET-OMat-S v1.0.0, corrected to them), in the DFT code (68 atoms): 17 s on one H100.", "r²SCAN+rVV10 single points of a cluster lifted off its slab, with the search for lower states, in the DFT code (4 atoms): 9 s on one H100."]}